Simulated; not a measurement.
{"formula": "CuBeCr4S8", "space_group": "F-43m", "property": "plasma frequency and Fermi velocity", "method": {"name": "r²SCAN", "program": "The DFT code and BoltzTraP2 26.3.1", "known_error": "In our tests on 28 metals, its plasma frequencies missed the measured ones by 13% in the median and were mostly too high, most of all in the magnets Fe and FeSn, at 1.7 and 2.6 times the measured."}, "notes": ["BoltzTraP2 interpolated the bands from 45 irreducible k-points. The sums over the Fermi surface are at 300 K, without spin–orbit coupling. The plasma frequency is Drude's, unscreened. All electrons are taken to have one mean free path λ, which isn't calculated. Correlations that make electrons heavier are left out.", "These are the figures of the magnetic order that is given, and can change much with that order.", "The remaining notes are on the crystal's structure and ground state.", "Without a U, r²SCAN can turn an insulating sulfide or selenide with moments into a metal, as r²SCAN did GaV₄S₈ in our tests, though most such metals had no gap in HSE06 either.", "r²SCAN can give a metal moments that are too large, or that the real one lacks, and can choose the wrong order."], "caution": "The crystal's structure or ground state is in some doubt; see the notes after the results.", "values": {"plasma_frequency_eV": 1.19, "rms_fermi_velocity_1e5_m_per_s": 1.36, "resistivity_times_mean_free_path_1e-16_ohm_m2": 52.4, "spin_polarisation_of_current_percent": 98}, "structure": {"cell": {"a": 9.778}, "sites": [["Cu", "4a", 0, 0, 0], ["Be", "4c", 0.25, 0.25, 0.25], ["Cr", "16e", 0.6256, 0.6256, 0.6256], ["S", "16e", 0.378, 0.378, 0.378], ["S", "16e", 0.8677, 0.8677, 0.8677]], "relaxed_in": "r²SCAN", "starting_structure": "a guess, made by putting other elements into another crystal's structure, and relaxing or resizing it with learned potentials"}, "ground_state": {"method": "r²SCAN", "program": "dft", "energy_above_hull_meV_per_atom": 13, "magnetic_order": "ferromagnetic", "kind_of_order_is_decided_in_this_method": false}, "notes_on_the_results": {"notes": ["The mean plasma frequency is 1.18 eV for the majority spin and 0.12 eV for the minority spin, which add in squares. In these sums the two spins have 0.48 and 0.00 states per eV and atom. With one relaxation time, the current's spin polarisation is 98%, in favour of the majority spin.", "The remaining notes are on the crystal's structure and ground state.", "The magnetic order is undecided, since the lowest states are too close to rank with confidence.", "The ground state's Fermi level lies about 0.1 eV below a gap of about 0.8 eV, with 1 hole between them for every 14 atoms."]}, "run_times": {"this_property": ["r²SCAN single point with band energies, 3 runs (14 atoms, 432 k-points, spin-polarised): from 13 s (bands at 45 k-points) to 98 s (bands at 320 k-points) on 16 vCPUs (Intel Xeon), summing to 2.2 min.", "BoltzTraP2, band interpolation and Boltzmann transport, 2 runs (14 atoms): 2 s (8 bands, 20 irreducible k-points) and 2 s (9 bands, 45 irreducible k-points) on 4 vCPUs (AMD EPYC).", "Together these used 35 vCPU-minutes."]}}